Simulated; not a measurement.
{"formula": "P2Se7", "space_group": "P2_1/c", "property": "electric field gradients and quadrupole couplings", "method": {"name": "r²SCAN+rVV10", "program": "dft", "known_error": "In our tests on 74 crystals, 83 quadrupole couplings of various elements lay typically 10% from the measured ones, and within 25% four times in five, though small ones can be far off."}, "notes": ["The gradients are for atoms at rest. Vzz is the tensor's principal value of largest size. A site's number counts its element's sites in the structure's order.", "The remaining notes are on the crystal's structure and ground state.", "The gap in r²SCAN+rVV10 is typically 20 to 30% too narrow, by our tests."], "values": {"sites": {"P1": {"Vzz_1e21_V_per_m2": -2.93, "asymmetry": 0.19, "Vzz_axis": "towards a neighbouring Se"}, "P2": {"Vzz_1e21_V_per_m2": -3.2, "asymmetry": 0.33, "Vzz_axis": "towards a neighbouring Se"}, "Se1": {"Vzz_1e21_V_per_m2": -50.9, "asymmetry": 0.51}, "Se2": {"Vzz_1e21_V_per_m2": -54.5, "asymmetry": 0.47}, "Se3": {"Vzz_1e21_V_per_m2": -63.0, "asymmetry": 0.36}, "Se4": {"Vzz_1e21_V_per_m2": 44.9, "asymmetry": 0.14}, "Se5": {"Vzz_1e21_V_per_m2": -50.6, "asymmetry": 0.5}, "Se6": {"Vzz_1e21_V_per_m2": -55.8, "asymmetry": 0.44}, "Se7": {"Vzz_1e21_V_per_m2": 45.4, "asymmetry": 0.14}}}, "structure": {"cell": {"a": 6.692, "b": 11.226, "c": 13.458, "beta": 93.09}, "sites": [["P", "4e", 0.0255, 0.1787, 0.1015], ["P", "4e", 0.3535, 0.7087, 0.8182], ["Se", "4e", 0.0276, 0.643, 0.8203], ["Se", "4e", 0.0931, 0.2102, 0.9414], ["Se", "4e", 0.15, 0.6488, 0.1059], ["Se", "4e", 0.2478, 0.0598, 0.1578], ["Se", "4e", 0.2964, 0.612, 0.3937], ["Se", "4e", 0.4312, 0.7414, 0.6595], ["Se", "4e", 0.4278, 0.0968, 0.6136]], "relaxed_in": "r²SCAN+rVV10", "starting_structure": "a guess, made by putting other elements into another crystal's structure, and relaxing or resizing it with learned potentials"}, "ground_state": {"method": "r²SCAN+rVV10", "program": "dft", "energy_above_hull_meV_per_atom": 2, "magnetic_order": "none"}, "notes_on_the_results": {"notes": ["By Löwdin's projections, P1's p orbital along the axis of Vzz holds 0.99 electrons, and the two across it 1.00 each on average; P2's p orbital along the axis of Vzz holds 0.99 electrons, and the two across it 0.99 each on average. These counts move charge from anions to cations, so they compare only between sites with like neighbours, and to about 0.03 electron. In our tests an imbalance of under 0.2 electron followed the gradient poorly."]}, "run_times": {"this_property": ["r²SCAN+rVV10 single point with electric field gradients (36 atoms, 54 k-points): 54 s on 16 vCPUs (Intel Xeon).", "r²SCAN+rVV10 single point (36 atoms, 54 k-points): 75 s on 16 vCPUs (AMD EPYC).", "Together these used 34 vCPU-minutes."]}}